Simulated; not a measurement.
{"formula": "Fr4ICl3", "space_group": "Cmmm", "property": "Bader charges", "method": {"name": "r²SCAN+rVV10, with Bader's analysis of the density", "program": "our DFT code", "known_error": "In our tests on over 100 crystals, our DFT code's and VASP's mean charges of an element differed by 0.01 e in the median, and by about 0.3 e at most, in perchlorates, where our DFT code's match a calculation with all the electrons."}, "notes": ["A Bader charge is not an oxidation state: in a salt it's usually smaller, and in an alloy it also counts how the atoms share the space.", "Our own script averages the atoms' charges, and gives any maximum of the density on a bond between two like atoms of a non-metal or metalloid to those atoms.", "The values leave out spin–orbit coupling.", "The remaining notes are on the crystal's structure and ground state.", "Nearly all the compounds of Fr from which the hull is built are copies of like elements' compounds, so a missing competing phase is likelier than usual.", "The gap of a halide in r²SCAN+rVV10 is typically 25 to 35% too narrow, by our tests.", "With spin–orbit coupling a gap in r²SCAN+rVV10 is usually too narrow, so it needn't be nearer the real one than the gap without."], "values": {"mean_charges_e": {"Fr": 0.85, "I": -0.8, "Cl": -0.87}, "mean_basin_volumes_Å3": {"Fr": 45.9, "I": 59.4, "Cl": 41.0}}, "structure": {"cell": {"a": 10.275, "b": 14.539, "c": 5.137}, "sites": [["Fr", "4g", 0.229, 0, 0], ["Fr", "4j", 0, 0.2401, 0.5], ["I", "2c", 0.5, 0, 0.5], ["Cl", "2d", 0, 0, 0.5], ["Cl", "4e", 0.25, 0.25, 0]], "relaxed_in": "r²SCAN+rVV10", "starting_structure": "a guess, made by putting other elements into another crystal's structure, with its cell estimated from like compounds, by learned potentials and a fit to DFT's volumes"}, "ground_state": {"method": "r²SCAN+rVV10", "program": "our DFT code", "energy_above_hull_meV_per_atom": 68, "magnetic_order": "none"}, "notes_on_the_results": {"notes": ["The basins leave out 5% of the cell, where the density is under 0.001 electrons per bohr³."]}, "run_times": {"this_property": ["Our DFT code, r²SCAN+rVV10 single point with Bader charges (8 atoms, 120 k-points): 59 s on 4 vCPUs (Intel Xeon)."]}}